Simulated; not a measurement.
{"material": "Fm-3m Ir(100) on P6₃mc ZnO(11-20)", "family": "metals on semiconductors and insulators", "design": {"substrate": "ZnO", "film": "Ir", "fit": 1}, "method": "One abrupt interface between two stoichiometric slabs in vacuum, at 0 K, with the film strained to the substrate. Indices are on the axes of each space group's standard setting. Each crystal was relaxed beforehand in r²SCAN+rVV10 in VASP. The learned potential PET-MAD ranked its faces and endings, and with D3 chose the arrangement, and but for magnetic metals and some other magnets set the film's thinning and inner displacements and each slab's far face, which DFT holds as they are. r²SCAN+rVV10 in our DFT code (PAW, 480 eV, dipole correction) relaxed up to 6 Å on each side of the interface, and the same atoms of each slab alone, for up to three pairs of endings. The values are those of the pair with the highest work of separation less the cost of its two cuts, which is the potential's less what the bare slabs gain in DFT. Band edges are those of the unstrained bulk crystals in HSE06, plus any spin–orbit shift from r²SCAN in VASP, lined up by the atoms' potentials in each slab's middle, and followed to the interface along any field there.", "check_against_measurements": {"summary": "The barriers were compared with published measurements on 249 pairs, whatever face was measured and with a pair's two barriers related by its measured gap, and were 0.45 eV off for electrons and 0.53 for holes (root mean square), with the largest misses on wide gaps. Their differences between two substrates under one metal beat predicting none, though for electrons only narrowly without the gaps of over 5 eV, but those between two metals on one substrate didn't: they were 0.44 eV off against 0.38, though 70% of those measured at 0.2 eV or more had the right sign. The works were compared with those of 62 pairs, mostly from liquid drops on ceramics or glass and then raised by 28% (the median by which the solid metals' calculated surface energies exceed their liquids' measured surface tensions), and were 0.76 J/m² too high on average, most of all on nitrides, SiC and diamond, and their differences were worse than predicting none (1.04 against 0.54 J/m²). The dipole is unchecked. Where two metals' barriers were calculated to differ by 0.65 eV or more, the measured difference was typically a third of that, so a ranking of metals is the calculation's, and may not hold in real contacts. The 25 electron barriers that were calculated at 0.6 eV or less, with 1.5 eV or more for holes, were 0.5 eV too low on average. About a fifth of the library was added after this comparison: most of its magnets, ordered alloys and semimetals, every crystal of over 24 atoms, and those with Pr, Nd or a noble gas. Eleven electron barriers with those metals, seven of them Cr's, were then 0.77 eV off, or 0.43 without Cr on BN, which was 2.2 eV too low. Three more were stopped unfinished.", "properties": {"electron barrier": {"bar": "missed, with an error in a change of substrate of 0.63 eV, against a bar of 0.40 and 1.31 for predicting no change", "least_change_taken_as_resolved": "0.65 eV"}, "hole barrier": {"bar": "missed, with an error in a change of substrate of 0.80 eV, against a bar of 0.40 and 1.71 for predicting no change", "least_change_taken_as_resolved": "0.8 eV"}}, "failed": {"a barrier's change between two metals on one substrate": "an error of 0.44 eV, against a bar of 0.40 and 0.38 for predicting no change", "work of separation": "an error in a change of 1.04 J/m², against a bar of 0.45 and 0.54 for predicting no change"}}, "known_limit": "Against measurements of liquid metals on crystals with a gap, this method's works of separation did worse than predicting no change. They are those of ideal, clean faces, and can be many times the measured ones, above all on diamond, SiC and nitrides.", "warnings": ["Nothing tests how far the two crystals would react in time, or whether this interface could be grown. Other faces, endings or oxygen contents can give very different values."], "caution": "Some of these results are doubtful; see the notes after them.", "substrate": {"formula": "ZnO", "space_group": "P6_3mc", "lattice_lengths_A": [3.232, 3.232, 5.202], "face": "(11-20)", "cells_in_the_ending": 1, "outer_planes_before_relaxing": "Zn₂O₂, Zn₂O₂ at 1.6 Å", "on_the_relaxed_bare_face": "each element's outermost atom lies at a depth of 0.0 Å for O and 0.2 Å for Zn", "hse06_gap_eV": 2.52, "r2scan_rvv10_gap_without_spin_orbit_coupling_eV": 1.19, "spin_orbit_coupling_included": true, "bare_ionisation_energy_eV": 7.15, "bare_electron_affinity_eV": 4.62}, "film": {"formula": "Ir", "space_group": "Fm-3m", "lattice_lengths_A": [3.833, 3.833, 3.833], "face": "(100)", "cells_in_the_ending": 1, "outer_planes_before_relaxing": "Ir, Ir at 1.9 Å", "note": "The lattice lengths are the unstrained crystal's, and the bare levels the strained film's.", "bare_work_function_eV": 5.74}, "fit": "4 cells of Ir(100) on 1 of ZnO(11-20), with [01-1] along [0001], in 29.1 Å² and 84 atoms; the film is strained by +3.3% and −4.0% in the plane and +0.2% along its normal", "values": {"electron_barrier_eV": 0.12, "hole_barrier_eV": 2.4, "work_of_separation_J_per_m2": 2.12, "shortest_distance_across_A": 2.15, "interface_dipole_eV": 1.0}, "standard_errors": {"electron_barrier_eV": 0.2, "hole_barrier_eV": 0.2, "interface_dipole_eV": 0.2}, "definitions": {"electron_barrier_eV": "The substrate's conduction edge less the Fermi level.", "hole_barrier_eV": "The Fermi level less the substrate's valence edge.", "work_of_separation_J_per_m2": "The energy to part the interface into two relaxed slabs, with the film still strained.", "shortest_distance_across_A": "The shortest distance between an atom of the substrate and one of the film.", "interface_dipole_eV": "How far joining raises the film's levels against the substrate's, from where a common vacuum level puts them.", "standard_errors": "Rough allowances for tied endings, a field in a slab, charge in r²SCAN's bands or a semimetal's gap on the k-mesh. They aren't statistical, and leave out the method's own error."}, "search": ["the learned potential PET-MAD, with D3's dispersion, relaxed 32 placings, and has a work of separation of 2.02 J/m² for this one", "ZnO ends, before relaxing and in one cell of its face, in Zn₂O₂, Zn₂O₂ at 1.6 Å"], "other_endings": [], "bonding": "shortest distance across 2.15 Å (Ir–O, the film's atom first); contacts within 1.17 times their covalent radii and 0.7 Å of both atoms' shortest: Ir–O 6.9 per nm² at 2.15 Å, Ir–Zn 13.7 per nm² at 2.49–2.84 Å", "structure": {"cell_A": [[5.202, 0.0, 0.0], [0.0, 5.598, 0.0], [0.0, 0.0, 48.0]], "symbols": "Zn Zn O O Zn Zn O O Zn Zn O O Zn Zn O O Zn Zn O O Zn Zn O O Zn Zn O O Zn Zn O O Zn Zn O O Zn Zn O O Zn Zn O O Zn Zn O O Zn Zn O O Zn Zn O O Ir Ir Ir Ir Ir Ir Ir Ir Ir Ir Ir Ir Ir Ir Ir Ir Ir Ir Ir Ir Ir Ir Ir Ir Ir Ir Ir Ir", "substrate_atoms": 56, "positions_from_the_learned_potential_A": [[5.06, 0.71, 6.98], [2.47, 4.9, 6.98], [3.24, 0.98, 6.74], [0.64, 4.63, 6.74], [5.2, 3.69, 8.31], [2.6, 1.91, 8.31], [3.23, 3.76, 8.36], [0.63, 1.84, 8.36], [5.19, 0.92, 9.99], [2.59, 4.68, 9.99], [3.22, 0.95, 9.95], [0.62, 4.65, 9.95], [0.0, 3.73, 11.58], [2.6, 1.87, 11.58], [3.23, 3.73, 11.58], [0.63, 1.87, 11.58], [0.0, 0.93, 13.19], [2.6, 4.66, 13.19], [3.23, 0.93, 13.19], [0.63, 4.66, 13.19], [0.0, 3.73, 14.81], [2.6, 1.87, 14.81], [3.23, 3.73, 14.81], [0.63, 1.87, 14.81], [0.0, 0.93, 16.42], [2.6, 4.66, 16.42], [3.23, 0.93, 16.42], [0.63, 4.66, 16.42], [0.0, 3.73, 18.04], [2.6, 1.87, 18.04], [3.23, 3.73, 18.04], [0.63, 1.87, 18.04], [0.0, 0.93, 19.66], [2.6, 4.66, 19.66], [3.23, 0.93, 19.66], [0.63, 4.66, 19.66], [0.0, 3.73, 21.27], [2.6, 1.87, 21.27], [3.23, 3.73, 21.27], [0.63, 1.87, 21.27], [0.0, 0.93, 22.88], [2.6, 4.67, 22.88], [3.23, 0.93, 22.89], [0.63, 4.67, 22.89], [5.19, 3.71, 24.46], [2.59, 1.88, 24.46], [3.22, 3.74, 24.51], [0.62, 1.85, 24.51], [5.2, 0.9, 26.11], [2.6, 4.7, 26.11], [3.24, 0.95, 26.07], [0.63, 4.65, 26.07], [0.04, 3.72, 27.66], [2.64, 1.87, 27.65], [3.26, 3.76, 27.7], [0.66, 1.84, 27.69], [3.48, 1.4, 41.26], [4.77, 0.0, 39.43], [3.47, 1.4, 37.5], [4.77, 0.0, 35.57], [3.48, 1.39, 33.65], [4.77, 5.57, 31.71], [3.47, 1.4, 29.94], [0.88, 1.4, 41.26], [2.17, 0.0, 39.43], [0.87, 1.4, 37.5], [2.17, 0.0, 35.57], [0.87, 1.42, 33.64], [2.17, 0.03, 31.71], [0.85, 1.37, 29.77], [3.48, 4.2, 41.26], [4.77, 2.8, 39.43], [3.47, 4.2, 37.5], [4.77, 2.8, 35.57], [3.48, 4.18, 33.64], [4.77, 2.81, 31.72], [3.45, 4.23, 29.77], [0.88, 4.2, 41.26], [2.17, 2.8, 39.43], [0.87, 4.2, 37.5], [2.17, 2.8, 35.57], [0.88, 4.22, 33.65], [2.17, 2.8, 31.72], [0.87, 4.2, 29.94]], "relaxed_positions_A": [[5.06, 0.71, 6.98], [2.47, 4.9, 6.98], [3.24, 0.98, 6.74], [0.64, 4.63, 6.74], [5.2, 3.69, 8.31], [2.6, 1.91, 8.31], [3.23, 3.76, 8.36], [0.63, 1.84, 8.36], [5.19, 0.92, 9.99], [2.59, 4.68, 9.99], [3.22, 0.95, 9.95], [0.62, 4.65, 9.95], [0.0, 3.73, 11.58], [2.6, 1.87, 11.58], [3.23, 3.73, 11.58], [0.63, 1.87, 11.58], [0.0, 0.93, 13.19], [2.6, 4.66, 13.19], [3.23, 0.93, 13.19], [0.63, 4.66, 13.19], [0.0, 3.73, 14.81], [2.6, 1.87, 14.81], [3.23, 3.73, 14.81], [0.63, 1.87, 14.81], [0.0, 0.93, 16.42], [2.6, 4.66, 16.42], [3.23, 0.93, 16.42], [0.63, 4.66, 16.42], [0.0, 3.73, 18.04], [2.6, 1.87, 18.04], [3.23, 3.73, 18.04], [0.63, 1.87, 18.04], [0.0, 0.93, 19.66], [2.6, 4.66, 19.66], [3.23, 0.93, 19.66], [0.63, 4.66, 19.66], [0.0, 3.73, 21.27], [2.6, 1.87, 21.27], [3.23, 3.73, 21.27], [0.63, 1.87, 21.27], [0.0, 0.93, 22.88], [2.6, 4.67, 22.88], [3.23, 0.93, 22.88], [0.63, 4.66, 22.88], [5.2, 3.71, 24.47], [2.6, 1.89, 24.47], [3.23, 3.75, 24.51], [0.63, 1.85, 24.51], [5.22, 0.89, 26.12], [2.61, 4.71, 26.12], [3.26, 0.96, 26.07], [0.66, 4.64, 26.07], [0.08, 3.72, 27.67], [2.68, 1.88, 27.66], [3.3, 3.77, 27.68], [0.7, 1.82, 27.68], [3.46, 1.4, 41.29], [4.76, -0.0, 39.45], [3.46, 1.4, 37.53], [4.76, 0.0, 35.6], [3.46, 1.39, 33.69], [4.76, 5.58, 31.72], [3.46, 1.39, 29.97], [0.86, 1.4, 41.29], [2.16, -0.0, 39.45], [0.86, 1.4, 37.53], [2.16, 0.0, 35.6], [0.86, 1.41, 33.67], [2.16, 0.02, 31.72], [0.85, 1.4, 29.78], [3.46, 4.2, 41.29], [4.76, 2.8, 39.45], [3.46, 4.2, 37.53], [4.76, 2.8, 35.6], [3.46, 4.19, 33.67], [4.76, 2.81, 31.73], [3.45, 4.2, 29.78], [0.86, 4.2, 41.29], [2.16, 2.8, 39.45], [0.86, 4.2, 37.53], [2.16, 2.8, 35.6], [0.86, 4.21, 33.69], [2.16, 2.79, 31.73], [0.86, 4.21, 29.97]], "largest_force_eV_per_A": 0.05}, "notes_on_the_results": {"warnings": ["The Fermi level has reached r²SCAN's own conduction band, whose carriers hold it back, so the barriers are less sure. The edges are read just behind the relaxed atoms."]}, "run_times": ["structure search with the learned potential PET-MAD and D3 (84 atoms): 145 s on 16 vCPUs (AMD EPYC).", "r²SCAN+rVV10 potentials and edges of a bulk crystal in our DFT code (4 atoms): 4 s on 16 vCPUs (AMD EPYC).", "HSE06 band edges of a bulk crystal in our DFT code (4 atoms): 13 s on 16 vCPUs (Intel Xeon).", "r²SCAN+rVV10 relaxation of a slab in our DFT code, 3 runs (28 to 84 atoms): 109 to 454 s each on 16 vCPUs (Intel Xeon).", "r²SCAN+rVV10 single point of a slab in our DFT code, 3 runs (28 to 84 atoms): 57 to 408 s each on 16 vCPUs (Intel Xeon)."]}